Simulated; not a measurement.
{"series": "Adsorption of CoCp(CO)2 on hydroxylated (0001) faces of semiconductors", "what_changes": "the compound", "about": "These values are gathered from the members' own records, and the series may have further members that aren't given here. A pair of members is compared in the methods that have both. The methods disagree on it if two put it in opposite orders, each by more than any stated margin, and it's otherwise too close to tell if one is within that margin. Signs are counted likewise. A percentage is null where the mean size is within the margin. Agreement between methods doesn't show that they're right.", "quantities": [{"quantity": "adsorption energy, in eV", "methods_and_checks": ["Plane-wave PAW DFT, with one adsorbate in a periodic slab's cell. A learned potential proposed the poses, r²SCAN+rVV10 relaxed the best, and the other functionals took its lowest structure, which they relaxed again on metals and left as it was elsewhere, so another form may be lower in them. Each value is for the lowest structure found in which the adsorbate stays whole, counted from the clean slab and the free adsorbate, and is negative for binding. A member that reacted in every start, or in effect in its lowest structure, is missing. Reactions weren't searched for and no barrier was calculated, so a member with no remark on a lower product may be only metastable too. Members can also differ in their cell, as each one's coverage shows, and unlike surfaces in their slab's thickness and in how fully they're ended."], "members": [{"member": "4H-SiC(0001), with one OH on each top Si atom", "note": "1.0 per nm²; no bond to the surface; its class is unchecked against measurements", "r²SCAN+rVV10": -0.59, "rev-vdW-DF2": -0.48, "RPBE-D3": -0.53, "HSE06-D3": -0.57, "ωB97M-V": -0.61}, {"member": "GaN(0001), with OH on three in four of the top Ga atoms and H₂O on the rest", "note": "1.0 per nm²; hydrogen-bonded; counted from a metastable form of the clean slab; its class is unchecked against measurements", "r²SCAN+rVV10": -0.65, "rev-vdW-DF2": -0.53, "RPBE-D3": -0.56, "HSE06-D3": -0.62, "ωB97M-V": -0.61}, {"member": "hydroxylated wurtzite ZnO(0001), with 5.6 bridging OH per nm²", "note": "0.9 per nm²; C bonded to the surface's O at 1.30 Å, with 7 Zn–O and 1 O–H bonds of the slab opened; its class is unchecked against measurements", "r²SCAN+rVV10": -1.89, "rev-vdW-DF2": -1.57, "RPBE-D3": -1.56, "HSE06-D3": -1.92, "ωB97M-V": -1.56}], "agreement": {"margin": 0.05, "all methods": {"on_each_member's_sign": {"agree": 3, "disagree": 0}, "on_each_pair's_order": {"agree": 2, "disagree": 0, "too_close_to_tell": 1}}, "rev-vdW-DF2 against r²SCAN+rVV10": {"on_each_member's_sign": {"agree": 3, "disagree": 0}, "on_each_pair's_order": {"agree": 2, "disagree": 0, "too_close_to_tell": 1}, "mean_difference": 0.183, "mean_absolute_difference_as_percent_of_the_mean_size": 17.6, "mean_absolute_difference_in_changes_between_members_as_percent_of_their_mean_size": 16.2}, "RPBE-D3 against r²SCAN+rVV10": {"on_each_member's_sign": {"agree": 3, "disagree": 0}, "on_each_pair's_order": {"agree": 2, "disagree": 0, "too_close_to_tell": 1}, "mean_difference": 0.16, "mean_absolute_difference_as_percent_of_the_mean_size": 15.3, "mean_absolute_difference_in_changes_between_members_as_percent_of_their_mean_size": 20.8}, "HSE06-D3 against r²SCAN+rVV10": {"on_each_member's_sign": {"agree": 3, "disagree": 0}, "on_each_pair's_order": {"agree": 2, "disagree": 0, "too_close_to_tell": 1}, "mean_difference": 0.00667, "mean_absolute_difference_as_percent_of_the_mean_size": 2.6, "mean_absolute_difference_in_changes_between_members_as_percent_of_their_mean_size": 4.6}, "ωB97M-V against r²SCAN+rVV10": {"on_each_member's_sign": {"agree": 3, "disagree": 0}, "on_each_pair's_order": {"agree": 2, "disagree": 0, "too_close_to_tell": 1}, "mean_difference": 0.117, "mean_absolute_difference_as_percent_of_the_mean_size": 12.5, "mean_absolute_difference_in_changes_between_members_as_percent_of_their_mean_size": 26.9}}}]}